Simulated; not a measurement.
{"material": "I4/mmm MoSi₂(001) on Ibam Ba₂ZnBi₂(010)", "family": "metals on semiconductors and insulators", "design": {"substrate": "Ba2ZnBi2", "film": "MoSi2", "fit": 1}, "method": "One abrupt interface between two stoichiometric slabs in vacuum, at 0 K, with the film strained to the substrate. Indices are on the axes of each space group's standard setting. Each crystal was relaxed beforehand in r²SCAN+rVV10 in VASP. The learned potential PET-MAD ranked its faces and endings, and with D3 chose the arrangement, and but for magnetic metals and some other magnets set the film's thinning and inner displacements and each slab's far face, which DFT holds as they are. r²SCAN+rVV10 in our DFT code (PAW, 480 eV, dipole correction) relaxed up to 6 Å on each side of the interface, and the same atoms of each slab alone, for up to three pairs of endings. The values are those of the pair with the highest work of separation less the cost of its two cuts, which is the potential's less what the bare slabs gain in DFT. Band edges are those of the unstrained bulk crystals in HSE06, plus any spin–orbit shift from r²SCAN in VASP, lined up by the atoms' potentials in each slab's middle, and followed to the interface along any field there.", "check_against_measurements": {"summary": "The barriers were compared with published measurements on 249 pairs, whatever face was measured and with a pair's two barriers related by its measured gap, and were 0.45 eV off for electrons and 0.53 for holes (root mean square), with the largest misses on wide gaps. Their differences between two substrates under one metal beat predicting none, though for electrons only narrowly without the gaps of over 5 eV, but those between two metals on one substrate didn't: they were 0.44 eV off against 0.38, though 70% of those measured at 0.2 eV or more had the right sign. The works were compared with those of 62 pairs, mostly from liquid drops on ceramics or glass and then raised by 28% (the median by which the solid metals' calculated surface energies exceed their liquids' measured surface tensions), and were 0.76 J/m² too high on average, most of all on nitrides, SiC and diamond, and their differences were worse than predicting none (1.04 against 0.54 J/m²). The dipole is unchecked. Where two metals' barriers were calculated to differ by 0.65 eV or more, the measured difference was typically a third of that, so a ranking of metals is the calculation's, and may not hold in real contacts. The 25 electron barriers that were calculated at 0.6 eV or less, with 1.5 eV or more for holes, were 0.5 eV too low on average. About a fifth of the library was added after this comparison: most of its magnets, ordered alloys and semimetals, every crystal of over 24 atoms, and those with Pr, Nd or a noble gas. Eleven electron barriers with those metals, seven of them Cr's, were then 0.77 eV off, or 0.43 without Cr on BN, which was 2.2 eV too low. Three more were stopped unfinished.", "properties": {"electron barrier": {"bar": "missed, with an error in a change of substrate of 0.63 eV, against a bar of 0.40 and 1.31 for predicting no change", "least_change_taken_as_resolved": "0.65 eV"}, "hole barrier": {"bar": "missed, with an error in a change of substrate of 0.80 eV, against a bar of 0.40 and 1.71 for predicting no change", "least_change_taken_as_resolved": "0.8 eV"}}, "failed": {"a barrier's change between two metals on one substrate": "an error of 0.44 eV, against a bar of 0.40 and 0.38 for predicting no change", "work of separation": "an error in a change of 1.04 J/m², against a bar of 0.45 and 0.54 for predicting no change"}}, "known_limit": "Against measurements of liquid metals on crystals with a gap, this method's works of separation did worse than predicting no change. They are those of ideal, clean faces, and can be many times the measured ones, above all on diamond, SiC and nitrides. Our DFT code often warns that a k-mesh, which is shifted off Γ, lacks the crystal's symmetry. For 107 bulk crystals with that warning, the HSE06 gaps were within 0.1 eV of VASP's. Its effect on the slabs is untested.", "warnings": ["Spin–orbit coupling may close or invert Ba₂ZnBi₂'s gap, which these edges don't allow for, so they may be out by a few tenths of an eV.", "Nothing tests how far the two crystals would react in time, or whether this interface could be grown. Other faces, endings or oxygen contents can give very different values."], "caution": "Some of these results are doubtful; see the notes after them.", "substrate": {"formula": "Ba2ZnBi2", "space_group": "Ibam", "lattice_lengths_A": [7.304, 14.387, 7.094], "face": "(010)", "cells_in_the_ending": 1, "outer_planes_before_relaxing": "Ba₂, Bi₂ at 0.3 Å, Zn₂ at 1.9 Å", "on_the_relaxed_bare_face": "each element's outermost atom lies at a depth of 0.0 Å for Ba, 0.2 Å for Bi and 1.9 Å for Zn", "hse06_gap_eV": 0.03, "r2scan_rvv10_gap_without_spin_orbit_coupling_eV": 0.37, "spin_orbit_coupling_included": true, "bare_ionisation_energy_eV": 2.59, "bare_electron_affinity_eV": 2.56}, "film": {"formula": "MoSi2", "space_group": "I4/mmm", "lattice_lengths_A": [3.198, 3.198, 7.817], "face": "(001)", "cells_in_the_ending": 1, "outer_planes_before_relaxing": "Si, Mo at 1.3 Å, Si at 2.6 Å", "on_the_relaxed_bare_face": "each element's outermost atom lies at a depth of 0.0 Å for Si and 1.2 Å for Mo", "note": "The lattice lengths are the unstrained crystal's, and the bare levels the strained film's.", "bare_work_function_eV": 4.61}, "fit": "5 cells of MoSi₂(001) on 1 of Ba₂ZnBi₂(010), with [2-10] along [001], in 51.8 Å² and 85 atoms; the film is strained by +2.1% and −0.8% in the plane and +0.1% along its normal", "values": {"electron_barrier_eV": 0.17, "hole_barrier_eV": -0.14, "work_of_separation_J_per_m2": 1.1, "shortest_distance_across_A": 2.84, "interface_dipole_eV": 1.88}, "standard_errors": {"electron_barrier_eV": 0.14, "hole_barrier_eV": 0.14, "interface_dipole_eV": 0.14}, "definitions": {"electron_barrier_eV": "The substrate's conduction edge less the Fermi level.", "hole_barrier_eV": "The Fermi level less the substrate's valence edge.", "work_of_separation_J_per_m2": "The energy to part the interface into two relaxed slabs, with the film still strained.", "shortest_distance_across_A": "The shortest distance between an atom of the substrate and one of the film.", "interface_dipole_eV": "How far joining raises the film's levels against the substrate's, from where a common vacuum level puts them.", "standard_errors": "Rough allowances for tied endings, a field in a slab, charge in r²SCAN's bands or a semimetal's gap on the k-mesh. They aren't statistical, and leave out the method's own error."}, "search": ["the learned potential PET-MAD, with D3's dispersion, relaxed 32 placings, and has a work of separation of 1.11 J/m² for this one", "Ba₂ZnBi₂ ends, before relaxing and in one cell of its face, in Ba₂, Bi₂ at 0.3 Å, Zn₂ at 1.9 Å", "MoSi₂ ends, before relaxing and in one cell of its face, in Si, Mo at 1.3 Å, Si at 2.6 Å"], "other_endings": [], "bonding": "shortest distance across 2.84 Å (Si–Bi, the film's atom first); contacts within 1.17 times their covalent radii and 0.7 Å of both atoms' shortest: Si–Bi 3.9 per nm² at 2.84–2.98 Å, Si–Ba 9.6 per nm² at 3.06–3.66 Å, Mo–Ba 1.9 per nm² at 3.84 Å", "structure": {"cell_A": [[7.094, 0.0, 0.0], [0.0, 7.304, 0.0], [0.0, 0.0, 51.2]], "symbols": "Ba Ba Bi Bi Zn Zn Bi Bi Ba Ba Ba Ba Bi Bi Zn Zn Bi Bi Ba Ba Ba Ba Bi Bi Zn Zn Bi Bi Ba Ba Ba Ba Bi Bi Zn Zn Bi Bi Ba Ba Si Mo Si Si Mo Si Si Mo Si Si Mo Si Si Mo Si Si Mo Si Si Mo Si Si Mo Si Si Mo Si Si Mo Si Si Mo Si Si Mo Si Si Mo Si Si Mo Si Si Mo Si", "substrate_atoms": 40, "positions_from_the_learned_potential_A": [[3.54, 5.75, 6.53], [0.0, 1.57, 6.54], [7.09, 5.17, 6.79], [3.55, 2.15, 6.79], [5.32, 3.66, 8.45], [1.77, 3.66, 8.45], [0.0, 2.12, 10.04], [3.55, 5.18, 10.04], [3.55, 1.51, 10.4], [0.0, 5.79, 10.4], [7.09, 2.14, 13.7], [3.55, 5.16, 13.7], [3.55, 1.53, 14.02], [0.0, 5.78, 14.02], [1.77, 0.0, 15.64], [5.32, 0.0, 15.64], [3.55, 5.78, 17.27], [7.09, 1.53, 17.27], [0.0, 5.16, 17.59], [3.55, 2.14, 17.59], [3.55, 5.79, 20.89], [7.09, 1.51, 20.89], [0.0, 5.18, 21.21], [3.55, 2.12, 21.21], [5.32, 3.65, 22.84], [1.77, 3.65, 22.84], [7.09, 2.12, 24.46], [3.55, 5.18, 24.46], [3.55, 1.51, 24.79], [0.0, 5.79, 24.79], [0.0, 2.12, 28.07], [3.57, 5.18, 28.06], [3.55, 1.53, 28.43], [0.02, 5.75, 28.43], [1.73, 0.05, 30.09], [5.34, 0.03, 30.09], [3.55, 5.87, 31.65], [7.08, 1.39, 31.87], [6.97, 5.05, 31.95], [3.54, 2.38, 31.9], [1.37, 4.3, 44.67], [2.08, 6.49, 43.43], [1.37, 4.3, 42.18], [0.66, 2.11, 40.88], [1.37, 4.3, 39.61], [2.08, 6.49, 38.32], [1.36, 4.31, 37.02], [2.06, 6.48, 35.78], [1.49, 4.24, 34.5], [2.79, 1.38, 44.67], [3.49, 3.57, 43.43], [2.79, 1.38, 42.18], [2.08, 6.49, 40.88], [2.79, 1.38, 39.61], [3.5, 3.58, 38.32], [2.79, 1.38, 37.06], [3.51, 3.56, 35.78], [2.72, 1.28, 34.61], [5.62, 2.84, 44.67], [6.33, 5.03, 43.43], [5.62, 2.84, 42.18], [4.91, 0.65, 40.88], [5.62, 2.84, 39.61], [6.33, 5.04, 38.31], [5.64, 2.85, 37.02], [6.34, 5.05, 35.71], [5.65, 2.84, 34.48], [7.04, 7.22, 44.67], [0.66, 2.11, 43.43], [7.04, 7.22, 42.18], [6.33, 5.03, 40.88], [7.04, 7.22, 39.61], [0.65, 2.11, 38.33], [7.03, 7.22, 37.03], [0.66, 2.11, 35.8], [7.05, 0.01, 34.5], [4.21, 5.76, 44.67], [4.91, 0.65, 43.43], [4.2, 5.76, 42.18], [3.49, 3.57, 40.88], [4.2, 5.76, 39.61], [4.91, 0.65, 38.32], [4.21, 5.75, 37.01], [4.91, 0.66, 35.76], [4.16, 5.77, 34.46]], "relaxed_positions_A": [[3.54, 5.75, 6.53], [0.0, 1.57, 6.54], [7.09, 5.17, 6.79], [3.55, 2.15, 6.79], [5.32, 3.66, 8.45], [1.77, 3.66, 8.45], [0.0, 2.12, 10.04], [3.55, 5.18, 10.04], [3.55, 1.51, 10.4], [0.0, 5.79, 10.4], [7.09, 2.14, 13.7], [3.55, 5.16, 13.7], [3.55, 1.53, 14.02], [0.0, 5.78, 14.02], [1.77, 0.0, 15.64], [5.32, 0.0, 15.64], [3.55, 5.78, 17.27], [7.09, 1.53, 17.27], [0.0, 5.16, 17.59], [3.55, 2.14, 17.59], [3.55, 5.79, 20.89], [7.09, 1.51, 20.89], [0.0, 5.18, 21.21], [3.55, 2.12, 21.21], [5.32, 3.65, 22.84], [1.77, 3.65, 22.84], [7.09, 2.12, 24.46], [3.55, 5.18, 24.46], [3.55, 1.51, 24.79], [0.0, 5.79, 24.79], [-0.0, 2.06, 28.07], [3.57, 5.18, 28.09], [3.55, 1.5, 28.38], [0.02, 5.7, 28.39], [1.74, 0.01, 30.07], [5.34, 0.0, 30.07], [3.55, 5.82, 31.68], [7.11, 1.36, 31.81], [7.0, 5.03, 31.89], [3.57, 2.29, 31.87], [1.36, 4.33, 44.69], [2.07, 6.52, 43.46], [1.36, 4.33, 42.2], [0.65, 2.14, 40.9], [1.36, 4.33, 39.63], [2.07, 6.52, 38.34], [1.35, 4.33, 37.02], [2.05, 6.5, 35.79], [1.48, 4.27, 34.51], [2.78, 1.41, 44.69], [3.49, 3.6, 43.46], [2.78, 1.41, 42.2], [2.07, 6.52, 40.9], [2.78, 1.41, 39.63], [3.49, 3.61, 38.34], [2.78, 1.42, 37.06], [3.5, 3.61, 35.8], [2.72, 1.33, 34.64], [5.62, 2.87, 44.69], [6.32, 5.06, 43.46], [5.62, 2.87, 42.2], [4.91, 0.68, 40.9], [5.62, 2.87, 39.63], [6.32, 5.06, 38.33], [5.62, 2.88, 37.02], [6.32, 5.09, 35.67], [5.61, 2.89, 34.51], [7.03, 7.25, 44.69], [0.65, 2.14, 43.46], [7.03, 7.25, 42.2], [6.32, 5.06, 40.9], [7.03, 7.25, 39.63], [0.65, 2.14, 38.34], [7.02, 7.25, 37.02], [0.64, 2.15, 35.78], [7.05, 0.03, 34.47], [4.2, 5.79, 44.69], [4.91, 0.68, 43.46], [4.2, 5.79, 42.2], [3.49, 3.6, 40.9], [4.2, 5.79, 39.63], [4.91, 0.68, 38.33], [4.21, 5.79, 37.02], [4.91, 0.69, 35.73], [4.15, 5.82, 34.46]], "largest_force_eV_per_A": 0.058}, "notes_on_the_results": {"warnings": ["A negative barrier's size isn't reliable, since the edges were corrected after the charge had settled, and the k-mesh misses the band's extremum. It means that there is little or no barrier, and that the other is about the gap."]}, "run_times": ["structure search with the learned potential PET-MAD and D3 (85 atoms): 129 s on 16 vCPUs (AMD EPYC).", "r²SCAN+rVV10 potentials and edges of a bulk crystal in our DFT code (10 atoms): 13 s on 16 vCPUs (AMD EPYC).", "HSE06 band edges of a bulk crystal in our DFT code (10 atoms): 21 s on 16 vCPUs (AMD EPYC).", "r²SCAN+rVV10 relaxation of a slab in our DFT code, 3 runs (40 to 85 atoms): 27 to 102 s each on 16 vCPUs (AMD EPYC).", "r²SCAN+rVV10 single point of a slab in our DFT code, 3 runs (40 to 85 atoms): 81 to 216 s each on 16 vCPUs (AMD EPYC, Intel Xeon)."]}